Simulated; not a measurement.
{"formula": "Sr6Ta2O11", "space_group": "P1", "property": "surface energy and band edges", "of": {"face": "(0 1 3)", "terminations": ["O, with 3 O at 1.04 Å beneath it as cut", "Sr, with SrO2 at 0.15 Å beneath it as cut"]}, "method": {"name": "r²SCAN on a slab", "program": "dft"}, "notes": ["The cut breaks 16.4 Sr–O (2.41 to 2.84 Å) and 2.1 Ta–O (1.99 to 2.00 Å) bonds per nm², for the two new faces together.", "The slab's two sides differ, so its energy and stress are their means, and any pair of numbers is in the order of the terminations.", "The slab is bare and stoichiometric. A learned potential (PET-OMat) chose its cut.", "The values leave out spin–orbit coupling.", "The remaining notes are on the crystal's structure and ground state.", "In a wide-gap oxide of Ti, V, Nb, Ta, Mo or W, the gap in r²SCAN is typically 0 to 15% below the measured edge of absorption, by our tests."], "caution": "Some of these results are doubtful; see the notes after them.", "structure": {"cell": {"a": 5.954, "b": 5.966, "c": 19.298, "alpha": 81.73, "beta": 82.44, "gamma": 60.07}, "sites": [["Sr", "1a", 0, 0, 0], ["Sr", "1a", 0.0256, 0.0806, 0.8167], ["Sr", "1a", 0.1771, 0.2619, 0.4031], ["Sr", "1a", 0.227, 0.3584, 0.2198], ["Sr", "1a", 0.3083, 0.3153, 0.031], ["Sr", "1a", 0.3883, 0.4431, 0.6894], ["Sr", "1a", 0.4731, 0.588, 0.5004], ["Sr", "1a", 0.5251, 0.634, 0.318], ["Sr", "1a", 0.6629, 0.7177, 0.9021], ["Sr", "1a", 0.6915, 0.7953, 0.7196], ["Sr", "1a", 0.8275, 0.8898, 0.53], ["Sr", "1a", 0.8763, 0.0434, 0.1891], ["Ta", "1a", 0.0281, 0.2448, 0.6099], ["Ta", "1a", 0.3413, 0.3997, 0.8602], ["Ta", "1a", 0.6735, 0.6795, 0.1099], ["Ta", "1a", 0.8482, 0.9567, 0.3596], ["O", "1a", 0.004, 0.6796, 0.1099], ["O", "1a", 0.0535, 0.5185, 0.796], ["O", "1a", 0.0815, 0.0699, 0.2971], ["O", "1a", 0.0965, 0.6712, 0.9241], ["O", "1a", 0.1481, 0.7036, 0.4169], ["O", "1a", 0.1602, 0.061, 0.5296], ["O", "1a", 0.1858, 0.4721, 0.5815], ["O", "1a", 0.2167, 0.1076, 0.6906], ["O", "1a", 0.2324, 0.1551, 0.9129], ["O", "1a", 0.4445, 0.6447, 0.8031], ["O", "1a", 0.4839, 0.8052, 0.0295], ["O", "1a", 0.5164, 0.0378, 0.1381], ["O", "1a", 0.5402, 0.5542, 0.1903], ["O", "1a", 0.5434, 0.2004, 0.3057], ["O", "1a", 0.5893, 0.1205, 0.7991], ["O", "1a", 0.6265, 0.2902, 0.925], ["O", "1a", 0.6256, 0.8415, 0.4226], ["O", "1a", 0.6985, 0.5753, 0.6103], ["O", "1a", 0.7523, 0.239, 0.4221], ["O", "1a", 0.8009, 0.0872, 0.6374], ["O", "1a", 0.8986, 0.3212, 0.0817], ["O", "1a", 0.9287, 0.6892, 0.2947]], "relaxed_in": "r²SCAN", "starting_structure": "a guess, made by putting other elements into another crystal's structure, and relaxing or resizing it with learned potentials", "slab": {"atoms": 190, "thickness_A": 21.0, "surface_cell": {"a": 5.95, "b": 23.51, "gamma": 88.9}}}, "values": {"mean_surface_energy_J_per_m2": null, "ionisation_energy_eV": null, "electron_affinity_eV": null}, "ground_state": {"method": "r²SCAN", "program": "dft", "energy_above_hull_meV_per_atom": 0, "magnetic_order": "none"}, "notes_on_the_results": {"notes": ["As cut, the slab has an electric field inside, from a polar cut or from charge that passes between its sides, and it wasn't relaxed. Another termination of this face needn't have one. Such a field tilts a slab's levels, and makes its energy depend on its thickness. So its figures are unreliable, and none is given as a value."], "on_the_method": {"known_error": "None applies, since it gives no value."}}, "run_times": {"this_property": ["The learned potential PET-OMat, first guess at the structure, which DFT may not use (38 atoms): 19 s on 4 vCPUs (AMD EPYC).", "The learned potential PET-OMat, screening and relaxations of candidate slabs, 7 runs: from 2.2 min (at most 128 atoms, 1 face) to 11 min (at most 128 atoms, 16 faces) on 16 vCPUs, summing to 37 min.", "r²SCAN single point, 32 runs: from 14 s (38 atoms, 40 k-points) to 8.6 min (38 atoms, 480 k-points) on 16 vCPUs, summing to 1.8 h.", "r²SCAN single point, 2 runs (190 atoms, 30 k-points, cell with vacuum): 12 to 14 min each on 32 vCPUs (Intel Xeon).", "r²SCAN single point with band energies, 2 runs (38 atoms, 16 k-points, bands at 1 k-point): 7 to 19 s each on 16 vCPUs.", "HSE06 single point with band energies (38 atoms, 16 k-points, bands at 3 k-points): 2.5 min on 32 vCPUs (Intel Xeon).", "Together these used 54 vCPU-hours.", "These runs were for 11 cuts of its faces together."]}}